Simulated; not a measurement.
{"material": "Fddd Sc₂Te₃(001) on Pnnm CaCl₂(110)", "family": "junctions of semiconductors and insulators", "design": {"substrate": "CaCl2", "film": "Sc2Te3", "fit": 1}, "method": "One abrupt interface between two stoichiometric slabs in vacuum, at 0 K, with the film strained to the substrate. Indices are on the axes of each space group's standard setting. Each crystal was relaxed beforehand in r²SCAN+rVV10 in VASP. The learned potential PET-MAD ranked its faces and endings, and with D3 chose the arrangement, and but for magnetic metals and some other magnets set the film's thinning and inner displacements and each slab's far face, which DFT holds as they are. r²SCAN+rVV10 in our DFT code (PAW, 480 eV, dipole correction) relaxed up to 6 Å on each side of the interface, and the same atoms of each slab alone, for up to three pairs of endings. The values are those of the pair with the highest work of separation less the cost of its two cuts, which is the potential's less what the bare slabs gain in DFT. Band edges are those of the unstrained bulk crystals in HSE06, plus any spin–orbit shift from r²SCAN in VASP, lined up by the atoms' potentials in each slab's middle, and followed to the interface along any field there.", "check_against_measurements": {"summary": "The valence offsets were compared with published measurements on 103 pairs, whatever face was measured, and the conduction offsets on 40, many of them derived from measured gaps. They were 0.91 and 0.93 eV off (root mean square). Half of the valence offsets were within 0.38 eV, but 19 missed by over 1 eV, and the worst by 3.9 eV. Sorted afterwards, those with a face that is said to be made neutral by a partly filled plane, or with a warning of a field, did no better than predicting no change, and those with a gap of over 6 eV were about 1.2 eV off. The work and the dipole are unchecked. About a fifth of the library was added after this comparison: most of its magnets, ordered alloys and semimetals, every crystal of over 24 atoms, and those with Pr, Nd or a noble gas.", "properties": {"valence offset": {"bar": "missed, with a mean error in a change of 0.92 eV, against a bar of 0.35 and 1.76 for predicting no change", "least_change_taken_as_resolved": "0.95 eV"}, "conduction offset": {"bar": "missed, with a mean error in a change of 0.70 eV, against a bar of 0.35 and 1.42 for predicting no change", "least_change_taken_as_resolved": "0.95 eV"}}}, "warnings": ["Nothing tests whether the two crystals would react, or whether this interface could be grown. Other faces, endings or oxygen contents can give very different values."], "caution": "Some of these results are doubtful; see the notes after them.", "substrate": {"formula": "CaCl2", "space_group": "Pnnm", "lattice_lengths_A": [6.204, 6.471, 4.142], "face": "(110)", "cells_in_the_ending": 1, "outer_planes_before_relaxing": "Cl, Ca₂Cl at 1.7 Å, Cl at 2.1 Å", "hse06_gap_eV": 7.04, "r2scan_rvv10_gap_without_spin_orbit_coupling_eV": 6.0, "spin_orbit_coupling_included": false, "bare_ionisation_energy_eV": 8.94, "bare_electron_affinity_eV": 1.89}, "film": {"formula": "Sc2Te3", "space_group": "Fddd", "lattice_lengths_A": [8.261, 11.688, 24.725], "face": "(001)", "cells_in_the_ending": 1, "outer_planes_before_relaxing": "ScTe₂, Sc₂Te₂ at 2.1 Å", "note": "The lattice lengths are the unstrained crystal's, and the bare levels the strained film's.", "hse06_gap_eV": 0.33, "r2scan_rvv10_gap_without_spin_orbit_coupling_eV": 0.25, "spin_orbit_coupling_included": true, "bare_ionisation_energy_eV": 4.77, "bare_electron_affinity_eV": 4.44}, "fit": "3 cells of Sc₂Te₃(001) on 4 of CaCl₂(110), with [100] along [001], in 148.5 Å² and 240 atoms; the film is strained by +2.3% and +0.3% in the plane and −0.4% along its normal", "values": {"valence_offset_eV": 4.0, "conduction_offset_eV": -2.71, "work_of_separation_J_per_m2": 0.45, "shortest_distance_across_A": 2.58, "interface_dipole_eV": -0.17, "alignment": "straddling (type I), with the lower conduction edge in Sc₂Te₃ and the higher valence edge in Sc₂Te₃"}, "standard_errors": {}, "definitions": {"valence_offset_eV": "The film's valence edge less the substrate's.", "conduction_offset_eV": "The film's conduction edge less the substrate's.", "work_of_separation_J_per_m2": "The energy to part the interface into two relaxed slabs, with the film still strained.", "shortest_distance_across_A": "The shortest distance between an atom of the substrate and one of the film.", "interface_dipole_eV": "How far joining raises the film's levels against the substrate's, from where a common vacuum level puts them."}, "search": ["the learned potential PET-MAD, with D3's dispersion, relaxed 32 placings, and has a work of separation of 0.44 J/m² for this one", "CaCl₂ ends, before relaxing and in one cell of its face, in Cl, Ca₂Cl at 1.7 Å, Cl at 2.1 Å", "Sc₂Te₃ ends, before relaxing and in one cell of its face, in ScTe₂, Sc₂Te₂ at 2.1 Å"], "other_endings": [], "bonding": "shortest distance across 2.58 Å (Sc–Cl, the film's atom first); contacts within 1.17 times their covalent radii and 0.7 Å of both atoms' shortest: Sc–Cl 3.4 per nm² at 2.58–2.68 Å, Te–Ca 1.3 per nm² at 3.17–3.29 Å", "structure": {"cell_A": [[-8.285, 0.0, 0.0], [-4.142, -17.929, 0.0], [0.0, 0.0, 60.48]], "symbols": "Cl Cl Ca Ca Cl Cl Cl Cl Ca Ca Cl Cl Cl Cl Ca Ca Cl Cl Cl Cl Ca Ca Cl Cl Cl Cl Ca Ca Cl Cl Cl Cl Ca Ca Cl Cl Cl Cl Ca Ca Cl Cl Cl Cl Ca Ca Cl Cl Cl Cl Ca Ca Cl Cl Cl Cl Ca Ca Cl Cl Cl Cl Ca Ca Cl Cl Cl Cl Ca Ca Cl Cl Cl Cl Ca Ca Cl Cl Cl Cl Ca Ca Cl Cl Cl Cl Ca Ca Cl Cl Cl Cl Ca Ca Cl Cl Cl Cl Ca Ca Cl Cl Cl Cl Ca Ca Cl Cl Cl Cl Ca Ca Cl Cl Cl Cl Ca Ca Cl Cl Te Te Sc Sc Te Te Sc Sc Te Te Te Te Sc Sc Te Te Sc Sc Te Te Te Te Sc Sc Te Te Sc Sc Te Te Te Te Sc Sc Te Te Sc Sc Te Te Te Te Sc Sc Te Te Sc Sc Te Te Te Te Sc Sc Te Te Sc Sc Te Te Te Te Sc Sc Te Te Sc Sc Te Te Te Te Sc Sc Te Te Sc Sc Te Te Te Te Sc Sc Te Te Sc Sc Te Te Te Te Sc Sc Te Te Sc Sc Te Te Te Te Sc Sc Te Te Sc Sc Te Te Te Te Sc Sc Te Te Sc Sc Te Te", "substrate_atoms": 120, "positions_from_the_learned_potential_A": [[-8.29, -4.75, 7.51], [-6.21, -7.97, 8.64], [-8.29, -0.66, 9.3], [-6.22, -5.16, 9.12], [-6.21, -2.39, 9.6], [-8.29, -5.51, 10.98], [-8.28, -0.22, 11.93], [-6.21, -3.29, 13.4], [-8.28, -5.05, 13.68], [-6.21, -0.57, 13.68], [-6.21, -6.81, 13.96], [-8.28, -0.77, 15.45], [-8.28, -4.66, 16.38], [-6.21, -7.58, 17.88], [-8.28, -0.38, 18.16], [-6.21, -4.86, 18.16], [-6.21, -2.14, 18.44], [-8.28, -5.07, 19.93], [-8.28, -8.95, 20.86], [-6.21, -2.91, 22.36], [-8.28, -4.67, 22.64], [-6.21, -0.19, 22.64], [-6.21, -6.44, 22.91], [-8.3, -0.5, 24.46], [-8.37, -4.3, 25.74], [-6.2, -7.42, 26.08], [-8.23, -9.02, 27.03], [-6.22, -4.96, 27.28], [-6.25, -1.58, 27.55], [-8.07, -6.66, 28.72], [-4.14, -4.75, 7.51], [-2.07, -7.97, 8.64], [-4.14, -0.66, 9.3], [-2.07, -5.16, 9.12], [-2.07, -2.39, 9.6], [-4.14, -5.51, 10.98], [-4.14, -0.22, 11.93], [-2.07, -3.29, 13.4], [-4.14, -5.05, 13.68], [-2.07, -0.57, 13.68], [-2.07, -6.81, 13.96], [-4.14, -0.77, 15.45], [-4.14, -4.66, 16.38], [-2.07, -7.58, 17.88], [-4.14, -0.38, 18.16], [-2.07, -4.86, 18.16], [-2.07, -2.14, 18.44], [-4.14, -5.07, 19.93], [-4.14, -8.95, 20.86], [-2.07, -2.91, 22.36], [-4.14, -4.67, 22.64], [-2.07, -0.19, 22.64], [-2.07, -6.44, 22.91], [-4.14, -0.52, 24.45], [-4.06, -4.29, 25.74], [-2.06, -7.44, 26.26], [-4.17, -9.01, 27.01], [-2.07, -5.1, 27.47], [-2.09, -1.41, 27.99], [-4.32, -6.67, 28.7], [-8.29, -13.71, 7.51], [-6.21, -16.94, 8.64], [-8.29, -9.63, 9.3], [-6.22, -14.12, 9.12], [-6.21, -11.35, 9.6], [-8.29, -14.47, 10.98], [-8.28, -9.18, 11.93], [-6.21, -12.25, 13.4], [-8.28, -14.01, 13.68], [-6.21, -9.53, 13.68], [-6.21, -15.78, 13.96], [-8.28, -9.74, 15.45], [-8.28, -13.62, 16.38], [-6.21, -16.54, 17.88], [-8.28, -9.34, 18.16], [-6.21, -13.83, 18.16], [-6.21, -11.11, 18.44], [-8.28, -14.03, 19.93], [-8.28, -17.91, 20.86], [-6.21, -11.87, 22.36], [-8.28, -13.64, 22.64], [-6.21, -9.15, 22.64], [-6.21, -15.4, 22.91], [-8.28, -9.52, 24.31], [-8.08, -13.38, 25.29], [-6.25, -16.15, 26.52], [-8.37, -17.79, 27.09], [-6.2, -13.51, 27.29], [-6.2, -10.84, 26.89], [-8.51, -13.17, 28.71], [-4.14, -13.71, 7.51], [-10.36, -16.94, 8.64], [-4.14, -9.63, 9.3], [-10.36, -14.12, 9.12], [-10.36, -11.35, 9.6], [-4.14, -14.47, 10.98], [-4.14, -9.18, 11.93], [-10.36, -12.25, 13.4], [-4.14, -14.01, 13.68], [-10.36, -9.53, 13.68], [-10.36, -15.78, 13.96], [-4.14, -9.74, 15.45], [-4.14, -13.62, 16.38], [-10.36, -16.54, 17.88], [-4.14, -9.34, 18.16], [-10.36, -13.83, 18.16], [-10.36, -11.11, 18.44], [-4.14, -14.03, 19.93], [-4.14, -17.91, 20.86], [-10.36, -11.87, 22.36], [-4.14, -13.64, 22.64], [-10.36, -9.15, 22.64], [-10.36, -15.4, 22.91], [-4.14, -9.52, 24.31], [-4.32, -13.41, 25.29], [-10.37, -16.09, 26.48], [-4.12, -17.75, 27.11], [-10.34, -13.37, 26.68], [-10.35, -10.73, 26.77], [-3.87, -13.16, 28.72], [-8.25, -12.8, 52.97], [-8.24, -7.26, 52.97], [-8.24, -10.03, 52.43], [-6.17, -7.04, 50.94], [-6.05, -10.02, 50.74], [-10.44, -10.05, 50.74], [-2.03, -7.04, 50.94], [-8.24, -10.03, 48.77], [-8.26, -7.1, 48.83], [-8.23, -12.96, 48.83], [-10.31, -10.0, 46.76], [-6.18, -10.07, 46.76], [-2.03, -7.05, 46.72], [-8.24, -10.04, 44.71], [-8.27, -13.02, 44.71], [-8.21, -7.05, 44.71], [-4.1, -10.03, 44.7], [-2.03, -7.05, 42.7], [-6.17, -10.07, 42.66], [-10.32, -10.0, 42.66], [-8.25, -7.01, 40.6], [-8.24, -13.06, 40.6], [-8.24, -4.06, 40.56], [-6.17, -13.02, 38.56], [-10.28, -10.04, 38.55], [-6.2, -10.03, 38.55], [-10.32, -13.02, 38.54], [-4.1, -10.04, 36.54], [-8.25, -13.06, 36.5], [-8.24, -7.01, 36.5], [-6.16, -9.98, 34.45], [-10.32, -10.09, 34.46], [-10.31, -13.03, 34.43], [-4.09, -10.02, 32.37], [-8.31, -7.03, 32.5], [-8.18, -13.01, 32.46], [-8.25, -10.01, 32.36], [-6.18, -6.96, 30.58], [-10.31, -10.1, 30.37], [-6.18, -9.81, 30.33], [-8.25, -0.85, 52.97], [-4.09, -13.24, 52.97], [-4.1, -16.0, 52.43], [-10.31, -13.02, 50.94], [-10.19, -16.0, 50.74], [-6.29, -16.02, 50.74], [-6.17, -13.02, 50.94], [-4.1, -16.01, 48.77], [-4.11, -13.08, 48.83], [-8.23, -1.01, 48.83], [-6.17, -15.97, 46.76], [-10.32, -16.05, 46.76], [-6.17, -13.03, 46.72], [-4.1, -16.01, 44.71], [-8.27, -1.07, 44.71], [-4.07, -13.03, 44.71], [-8.24, -16.01, 44.7], [-6.17, -13.02, 42.7], [-10.31, -16.05, 42.66], [-6.18, -15.98, 42.66], [-4.11, -12.99, 40.6], [-8.24, -1.1, 40.6], [-4.1, -10.03, 40.56], [-6.17, -1.07, 38.56], [-6.14, -16.01, 38.55], [-10.34, -16.01, 38.55], [-2.03, -1.07, 38.54], [-8.24, -16.01, 36.54], [-8.25, -1.11, 36.5], [-4.1, -12.98, 36.5], [-10.3, -15.97, 34.45], [-6.17, -16.07, 34.44], [-2.03, -1.06, 34.45], [-8.25, -16.0, 32.35], [-4.16, -13.05, 32.46], [-8.18, -1.08, 32.43], [-4.07, -16.0, 32.36], [-10.32, -13.05, 30.54], [-6.15, -16.2, 30.27], [-10.32, -16.01, 30.36], [-4.11, -6.83, 52.97], [-4.09, -1.28, 52.97], [-4.1, -4.05, 52.43], [-2.03, -1.07, 50.94], [-1.91, -4.04, 50.74], [-6.29, -4.07, 50.74], [-6.17, -1.07, 50.94], [-4.1, -4.06, 48.77], [-4.11, -1.13, 48.83], [-4.09, -6.99, 48.83], [-6.17, -4.02, 46.76], [-2.03, -4.1, 46.76], [-6.17, -1.07, 46.72], [-4.1, -4.06, 44.71], [-4.13, -7.04, 44.71], [-4.07, -1.08, 44.71], [-8.24, -4.06, 44.7], [-6.17, -1.07, 42.7], [-2.03, -4.09, 42.66], [-6.18, -4.02, 42.66], [-4.11, -1.03, 40.6], [-4.1, -7.08, 40.6], [-8.24, -16.01, 40.56], [-2.03, -7.05, 38.56], [-6.14, -4.06, 38.55], [-2.05, -4.06, 38.55], [-6.18, -7.05, 38.54], [-8.24, -4.06, 36.54], [-4.11, -7.09, 36.5], [-4.1, -1.03, 36.5], [-2.03, -4.0, 34.49], [-6.16, -4.09, 34.5], [-6.17, -7.06, 34.45], [-8.22, -4.09, 32.45], [-4.16, -1.1, 32.43], [-4.04, -7.02, 32.49], [-4.12, -4.09, 32.44], [-2.03, -1.12, 30.63], [-6.17, -4.04, 30.43], [-2.03, -4.02, 30.44]], "relaxed_positions_A": [[-8.29, -4.75, 7.51], [-6.21, -7.97, 8.64], [-8.29, -0.66, 9.3], [-6.22, -5.16, 9.12], [-6.21, -2.39, 9.6], [-8.29, -5.51, 10.98], [-8.28, -0.22, 11.93], [-6.21, -3.29, 13.4], [-8.28, -5.05, 13.68], [-6.21, -0.57, 13.68], [-6.21, -6.81, 13.96], [-8.28, -0.77, 15.45], [-8.28, -4.66, 16.38], [-6.21, -7.58, 17.88], [-8.28, -0.38, 18.16], [-6.21, -4.86, 18.16], [-6.21, -2.14, 18.44], [-8.28, -5.07, 19.93], [-8.28, -8.95, 20.86], [-6.21, -2.91, 22.36], [-8.28, -4.67, 22.64], [-6.21, -0.19, 22.64], [-6.21, -6.44, 22.91], [-8.3, -0.5, 24.45], [-8.37, -4.3, 25.71], [-6.21, -7.42, 26.08], [-8.24, -9.01, 27.03], [-6.21, -4.96, 27.27], [-6.25, -1.58, 27.53], [-8.07, -6.65, 28.69], [-4.14, -4.75, 7.51], [-2.07, -7.97, 8.64], [-4.14, -0.66, 9.3], [-2.07, -5.16, 9.12], [-2.07, -2.39, 9.6], [-4.14, -5.51, 10.98], [-4.14, -0.22, 11.93], [-2.07, -3.29, 13.4], [-4.14, -5.05, 13.68], [-2.07, -0.57, 13.68], [-2.07, -6.81, 13.96], [-4.14, -0.77, 15.45], [-4.14, -4.66, 16.38], [-2.07, -7.58, 17.88], [-4.14, -0.38, 18.16], [-2.07, -4.86, 18.16], [-2.07, -2.14, 18.44], [-4.14, -5.07, 19.93], [-4.14, -8.95, 20.86], [-2.07, -2.91, 22.36], [-4.14, -4.67, 22.64], [-2.07, -0.19, 22.64], [-2.07, -6.44, 22.91], [-4.14, -0.51, 24.45], [-4.06, -4.3, 25.71], [-2.06, -7.44, 26.25], [-4.18, -9.0, 27.02], [-2.07, -5.11, 27.46], [-2.09, -1.41, 27.98], [-4.31, -6.65, 28.68], [-8.29, -13.71, 7.51], [-6.21, -16.94, 8.64], [-8.29, -9.63, 9.3], [-6.22, -14.12, 9.12], [-6.21, -11.35, 9.6], [-8.29, -14.47, 10.98], [-8.28, -9.18, 11.93], [-6.21, -12.25, 13.4], [-8.28, -14.01, 13.68], [-6.21, -9.53, 13.68], [-6.21, -15.78, 13.96], [-8.28, -9.74, 15.45], [-8.28, -13.62, 16.38], [-6.21, -16.54, 17.88], [-8.28, -9.34, 18.16], [-6.21, -13.83, 18.16], [-6.21, -11.11, 18.44], [-8.28, -14.03, 19.93], [-8.28, -17.91, 20.86], [-6.21, -11.87, 22.36], [-8.28, -13.64, 22.64], [-6.21, -9.15, 22.64], [-6.21, -15.4, 22.91], [-8.29, -9.52, 24.3], [-8.09, -13.36, 25.27], [-6.25, -16.14, 26.51], [-8.37, -17.77, 27.1], [-6.2, -13.49, 27.27], [-6.2, -10.83, 26.87], [-8.52, -13.2, 28.7], [-4.14, -13.71, 7.51], [-10.36, -16.94, 8.64], [-4.14, -9.63, 9.3], [-10.36, -14.12, 9.12], [-10.36, -11.35, 9.6], [-4.14, -14.47, 10.98], [-4.14, -9.18, 11.93], [-10.36, -12.25, 13.4], [-4.14, -14.01, 13.68], [-10.36, -9.53, 13.68], [-10.36, -15.78, 13.96], [-4.14, -9.74, 15.45], [-4.14, -13.62, 16.38], [-10.36, -16.54, 17.88], [-4.14, -9.34, 18.16], [-10.36, -13.83, 18.16], [-10.36, -11.11, 18.44], [-4.14, -14.03, 19.93], [-4.14, -17.91, 20.86], [-10.36, -11.87, 22.36], [-4.14, -13.64, 22.64], [-10.36, -9.15, 22.64], [-10.36, -15.4, 22.91], [-4.14, -9.52, 24.3], [-4.32, -13.38, 25.28], [-10.37, -16.08, 26.48], [-4.12, -17.74, 27.11], [-10.34, -13.36, 26.68], [-10.35, -10.73, 26.77], [-3.87, -13.19, 28.71], [-8.25, -12.8, 52.99], [-8.23, -7.26, 52.99], [-8.24, -10.03, 52.45], [-6.17, -7.04, 50.96], [-6.05, -10.02, 50.75], [-10.43, -10.05, 50.76], [-2.03, -7.05, 50.96], [-8.24, -10.04, 48.78], [-8.25, -7.11, 48.85], [-8.23, -12.96, 48.85], [-10.31, -10.0, 46.78], [-6.18, -10.07, 46.78], [-2.03, -7.05, 46.74], [-8.24, -10.04, 44.73], [-8.27, -13.02, 44.73], [-8.21, -7.05, 44.73], [-4.1, -10.04, 44.72], [-2.02, -7.05, 42.71], [-6.17, -10.07, 42.68], [-10.32, -10.0, 42.68], [-8.25, -7.01, 40.62], [-8.24, -13.06, 40.62], [-8.24, -4.06, 40.58], [-6.17, -13.02, 38.58], [-10.28, -10.04, 38.57], [-6.2, -10.03, 38.57], [-10.32, -13.02, 38.56], [-4.1, -10.04, 36.56], [-8.25, -13.06, 36.52], [-8.24, -7.01, 36.52], [-6.16, -9.99, 34.45], [-10.32, -10.09, 34.45], [-10.31, -13.03, 34.45], [-4.09, -10.02, 32.37], [-8.3, -7.04, 32.49], [-8.19, -13.02, 32.45], [-8.25, -10.02, 32.37], [-6.18, -6.96, 30.57], [-10.31, -10.11, 30.37], [-6.18, -9.81, 30.33], [-8.25, -0.85, 52.99], [-4.09, -13.24, 52.99], [-4.1, -16.0, 52.45], [-10.31, -13.02, 50.96], [-10.19, -16.0, 50.75], [-6.29, -16.02, 50.76], [-6.17, -13.02, 50.96], [-4.1, -16.01, 48.78], [-4.11, -13.08, 48.85], [-8.23, -1.01, 48.85], [-6.17, -15.98, 46.78], [-10.32, -16.05, 46.78], [-6.17, -13.03, 46.74], [-4.1, -16.02, 44.73], [-8.27, -1.07, 44.73], [-4.07, -13.03, 44.73], [-8.24, -16.01, 44.72], [-6.17, -13.02, 42.71], [-10.31, -16.05, 42.68], [-6.17, -15.98, 42.68], [-4.1, -12.99, 40.62], [-8.24, -1.11, 40.62], [-4.1, -10.03, 40.58], [-6.17, -1.07, 38.58], [-6.14, -16.01, 38.57], [-10.34, -16.01, 38.57], [-2.03, -1.07, 38.56], [-8.24, -16.01, 36.56], [-8.25, -1.11, 36.52], [-4.1, -12.98, 36.52], [-10.3, -15.97, 34.44], [-6.17, -16.07, 34.44], [-2.03, -1.06, 34.47], [-8.24, -16.0, 32.37], [-4.16, -13.05, 32.46], [-8.18, -1.08, 32.43], [-4.08, -16.01, 32.37], [-10.32, -13.05, 30.54], [-6.15, -16.21, 30.27], [-10.31, -16.01, 30.37], [-4.11, -6.83, 52.99], [-4.09, -1.28, 52.99], [-4.1, -4.05, 52.45], [-2.03, -1.07, 50.96], [-1.9, -4.04, 50.75], [-6.29, -4.07, 50.76], [-6.17, -1.07, 50.96], [-4.1, -4.06, 48.78], [-4.11, -1.13, 48.85], [-4.09, -6.99, 48.85], [-6.17, -4.02, 46.78], [-2.03, -4.1, 46.78], [-6.17, -1.07, 46.74], [-4.1, -4.06, 44.73], [-4.12, -7.04, 44.73], [-4.07, -1.08, 44.73], [-8.24, -4.06, 44.72], [-6.17, -1.07, 42.71], [-2.03, -4.09, 42.68], [-6.17, -4.02, 42.68], [-4.1, -1.03, 40.62], [-4.1, -7.08, 40.62], [-8.24, -16.01, 40.58], [-2.03, -7.05, 38.58], [-6.14, -4.06, 38.57], [-2.05, -4.06, 38.57], [-6.17, -7.05, 38.56], [-8.24, -4.06, 36.56], [-4.1, -7.09, 36.52], [-4.1, -1.03, 36.52], [-2.03, -4.0, 34.49], [-6.16, -4.1, 34.5], [-6.17, -7.06, 34.47], [-8.23, -4.09, 32.46], [-4.16, -1.1, 32.43], [-4.05, -7.02, 32.48], [-4.12, -4.09, 32.44], [-2.03, -1.13, 30.62], [-6.17, -4.04, 30.43], [-2.03, -4.01, 30.43]], "largest_force_eV_per_A": 0.031}, "notes_on_the_results": {"warnings": ["r²SCAN all but closes Sc₂Te₃'s gap, so its edges are less sure.", "The joined cell has rearranged, moving an atom of Cl in CaCl₂ by 2.0 Å, and another search could end elsewhere."]}, "run_times": ["structure search with the learned potential PET-MAD and D3 (240 atoms): 393 s on 16 vCPUs (AMD EPYC).", "r²SCAN+rVV10 potentials and edges of a bulk crystal in our DFT code, 2 runs (6 to 20 atoms): 4 to 26 s each on 16 vCPUs (AMD EPYC, Intel Xeon).", "HSE06 band edges of a bulk crystal in our DFT code (6 atoms): 8 s on 16 vCPUs (AMD EPYC).", "HSE06 band edges of a bulk crystal in our DFT code (20 atoms): 36 s on 60 vCPUs (AMD EPYC).", "r²SCAN+rVV10 relaxation of a slab in our DFT code, 3 runs (120 to 240 atoms): 175 to 653 s each on 16 vCPUs (AMD EPYC).", "r²SCAN+rVV10 single point of a slab in our DFT code (240 atoms): 415 s on 60 vCPUs (AMD EPYC).", "r²SCAN+rVV10 single point of a slab in our DFT code, 2 runs (120 atoms): 129 to 253 s each on 16 vCPUs (AMD EPYC, Intel Xeon)."]}